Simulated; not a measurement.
{"formula": "MgPdIn5", "space_group": "P4/mmm", "property": "orbital make-up of the electronic states", "method": {"name": "r²SCAN, with Löwdin's projections of the states", "program": "our DFT code", "known_error": "In our tests on 61 crystals, our DFT code and VASP agreed within 0.05 eV on a centre and 1 point on a share nine times in ten, but another choice of orbitals often changes a share by 10 to 60% of itself, and typically moves a centre by 0.1 eV, or by 0.3 for an early metal's d and 0.7 for a metal's p."}, "notes": ["Our DFT code projects the states on free atoms' orbitals, made orthogonal by Löwdin's method, and our own script averages over energy, so counts and shares are approximate.", "A shell's centre is the mean energy of the middle 80% of its filled states, over all its element's atoms, and its marks are the means around their 10% and 90% points. Its count includes its share of the bonds, so a formally empty shell has one too.", "Energies are from the Fermi level, and states are counted down to −12 eV, or −17 for In 5s and In 5p. A shell may have gaps between its marks, so its centre is a mean and needn't be a level. Weight in a distant band can pull a mark far out, and the centre too.", "Densities of states are of both spins, and are converged to about 5%, except beside narrow peaks and in dips. Those at the Fermi level are averaged over about 0.1 eV, so beside a steep edge they take in its tail.", "The rest of the states lies in shells that aren't named, such as most elements' outer s, or in no orbital, as between the atoms. Most metals' empty p shells aren't projected on, so their neighbours' counts and shares take in part of that weight.", "These states are calculated without spin–orbit coupling, which would split In 5p."], "structure": {"cell": {"a": 4.648, "c": 7.5}, "sites": [["Mg", "1a", 0, 0, 0], ["Pd", "1b", 0, 0, 0.5], ["In", "1c", 0.5, 0.5, 0], ["In", "4i", 0, 0.5, 0.2914]], "relaxed_in": "r²SCAN", "starting_structure": "a guess, made by putting other elements into a known structure and scaling its cell"}, "values": {"filled_shells": {"Pd 4d": {"electrons_per_atom": 9.3, "centre_eV": -3.57, "lower_mark_eV": -4.8, "upper_mark_eV": -2.2}, "In 5s": {"electrons_per_atom": 1.2, "centre_eV": -5.39, "lower_mark_eV": -8.7, "upper_mark_eV": -1.0}, "In 5p": {"electrons_per_atom": 2.1, "centre_eV": -3.56, "lower_mark_eV": -7.6, "upper_mark_eV": -0.7}}, "states_at_the_fermi_level_per_eV_per_atom": 0.39, "mean_states_per_eV_per_atom_in_ranges_from_the_fermi_level": {"−1.5 to 0 eV": 0.36, "−0.3 to 0 eV": 0.36, "0 to 0.3 eV": 0.4, "0 to 1.5 eV": 0.44}, "shares_at_the_fermi_level_percent": {"In 5p": 55, "In 5s": 26, "Pd 4d": 7, "the rest": 12}, "states_at_the_fermi_level_per_eV_per_atom_of_its_element": {"Pd 4d": 0.19, "In 5s": 0.14, "In 5p": 0.3}}, "ground_state": {"method": "r²SCAN", "program": "our DFT code", "energy_above_hull_meV_per_atom": 57, "magnetic_order": "none"}, "notes_on_the_results": {"notes": ["Within 1.5 eV of the Fermi level the density of states, per eV and atom and averaged over about 0.1 eV, is highest (0.49) at +0.95 eV. Within 1.5 eV of the Fermi level it is lowest (0.34) at −1.15 eV."]}, "run_times": {"this_property": ["Our DFT code, r²SCAN single point with density of states (7 atoms, 320 k-points, 1,764-point k-mesh for the density of states): 44 s on 4 vCPUs (AMD EPYC)."]}}